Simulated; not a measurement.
{"formula": "Au3O2(CO3)2", "space_group": "P2_1/c", "property": "a calculation that gave no result", "of": {"calculation": "the phonons' Boltzmann equation", "settings": {"functional": "r2SCAN", "temperature": 300, "grain": 100}}, "method": {"name": "the phonons' Boltzmann equation, for the crystal as relaxed in r²SCAN", "program": "dft"}, "notes": ["The remaining notes are on the crystal's structure and ground state.", "r²SCAN can choose the wrong magnetic order, or give one to a crystal that really has none."], "caution": "The crystal's structure or ground state is in some doubt; see the notes after the results.", "structure": {"cell": {"a": 5, "b": 6.143, "c": 11.555, "beta": 90.97}, "sites": [["Au", "2a", 0, 0, 0], ["Au", "4e", 0.2435, 0.0147, 0.5914], ["C", "4e", 0.3323, 0.6655, 0.3183], ["O", "4e", 0.0643, 0.1854, 0.4609], ["O", "4e", 0.1132, 0.5585, 0.3358], ["O", "4e", 0.418, 0.6846, 0.2156], ["O", "4e", 0.4573, 0.7512, 0.9049]], "relaxed_in": "r²SCAN", "starting_structure": "a guess, made by putting other elements into another crystal's structure, and relaxing or resizing it with learned potentials"}, "ground_state": {"method": "r²SCAN", "program": "dft", "energy_above_hull_meV_per_atom": 30, "magnetic_order": "antiferromagnetic"}, "notes_on_the_results": {"notes": ["The conductivity isn't settled, since in 2 of the first 2 pairs of displaced supercells the electrons settled with other magnetic moments than the crystal's at rest.", "The remaining notes are on the crystal's structure and ground state.", "The ground state's band edges weren't searched for again with spin–orbit coupling, so its gap with that may be too wide.", "In r²SCAN, a gap as narrow as this crystal's is often half the real one, or less."]}, "run_times": {"this_calculation": ["Drawing of randomly displaced supercells: 5 s on 4 vCPUs (AMD EPYC).", "r²SCAN single point, 4 runs (spin-polarised): from 4.9 min (260 atoms, 2×2×2 k-mesh) to 17 min (156 atoms, 18 k-points) on 16 vCPUs, summing to 36 min.", "Together these used 9.6 vCPU-hours."]}}